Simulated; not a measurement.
{"material": "I4/mmm Mn₃Ga(001) on P-3m1 Er₂O₂Se(01-11)", "family": "metals on semiconductors and insulators", "design": {"substrate": "Er2O2Se", "film": "Mn3Ga", "fit": 1}, "method": "One abrupt interface between two stoichiometric slabs in vacuum, at 0 K, with the film strained to the substrate. Indices are on the axes of each space group's standard setting. Each crystal was relaxed beforehand in r²SCAN+rVV10 in VASP. The learned potential PET-MAD ranked its faces and endings, and with D3 chose the arrangement, and but for magnetic metals and some other magnets set the film's thinning and inner displacements and each slab's far face, which DFT holds as they are. r²SCAN+rVV10 in our DFT code (PAW, 480 eV, dipole correction) relaxed up to 6 Å on each side of the interface, and the same atoms of each slab alone, for up to three pairs of endings. The values are those of the pair with the highest work of separation less the cost of its two cuts, which is the potential's less what the bare slabs gain in DFT. Band edges are those of the unstrained bulk crystals in HSE06, plus any spin–orbit shift from r²SCAN in VASP, lined up by the atoms' potentials in each slab's middle, and followed to the interface along any field there.", "check_against_measurements": {"summary": "The barriers were compared with published measurements on 249 pairs, whatever face was measured and with a pair's two barriers related by its measured gap, and were 0.45 eV off for electrons and 0.53 for holes (root mean square), with the largest misses on wide gaps. Their differences between two substrates under one metal beat predicting none, though for electrons only narrowly without the gaps of over 5 eV, but those between two metals on one substrate didn't: they were 0.44 eV off against 0.38, though 70% of those measured at 0.2 eV or more had the right sign. The works were compared with those of 62 pairs, mostly from liquid drops on ceramics or glass and then raised by 28% (the median by which the solid metals' calculated surface energies exceed their liquids' measured surface tensions), and were 0.76 J/m² too high on average, most of all on nitrides, SiC and diamond, and their differences were worse than predicting none (1.04 against 0.54 J/m²). The dipole is unchecked. Where two metals' barriers were calculated to differ by 0.65 eV or more, the measured difference was typically a third of that, so a ranking of metals is the calculation's, and may not hold in real contacts. The 25 electron barriers that were calculated at 0.6 eV or less, with 1.5 eV or more for holes, were 0.5 eV too low on average. About a fifth of the library was added after this comparison: most of its magnets, ordered alloys and semimetals, every crystal of over 24 atoms, and those with Pr, Nd or a noble gas. Eleven electron barriers with those metals, seven of them Cr's, were then 0.77 eV off, or 0.43 without Cr on BN, which was 2.2 eV too low. Three more were stopped unfinished.", "properties": {"electron barrier": {"bar": "missed, with an error in a change of substrate of 0.63 eV, against a bar of 0.40 and 1.31 for predicting no change", "least_change_taken_as_resolved": "0.65 eV"}, "hole barrier": {"bar": "missed, with an error in a change of substrate of 0.80 eV, against a bar of 0.40 and 1.71 for predicting no change", "least_change_taken_as_resolved": "0.8 eV"}}, "failed": {"a barrier's change between two metals on one substrate": "an error of 0.44 eV, against a bar of 0.40 and 0.38 for predicting no change", "work of separation": "an error in a change of 1.04 J/m², against a bar of 0.45 and 0.54 for predicting no change"}}, "known_limit": "Against measurements of liquid metals on crystals with a gap, this method's works of separation did worse than predicting no change. They are those of ideal, clean faces, and can be many times the measured ones, above all on diamond, SiC and nitrides. Where our DFT code holds a lanthanide's 4f shell in the core, it uses pslibrary's PAW files with an added f projector. That projector was set by agreement with VASP, so a repeat in VASP isn't wholly independent.", "warnings": ["r²SCAN often makes a magnetic metal's moments too large, as it may Mn₃Ga's.", "The 4f electrons of Er are held in the core, as for a trivalent atom, by pslibrary's PAW files with an added f projector that was set by agreement with VASP.", "Nothing tests how far the two crystals would react in time, or whether this interface could be grown. Other faces, endings or oxygen contents can give very different values."], "substrate": {"formula": "Er2O2Se", "space_group": "P-3m1", "lattice_lengths_A": [3.767, 3.767, 6.712], "face": "(01-11)", "cells_in_the_ending": 1, "outer_planes_before_relaxing": "O, Er₂Se at 0.9 Å, O at 1.7 Å, O at 2.9 Å", "on_the_relaxed_bare_face": "each element's outermost atom lies at a depth of 0.0 Å for O, 0.4 Å for Se and 0.6 Å for Er", "hse06_gap_eV": 2.97, "r2scan_rvv10_gap_without_spin_orbit_coupling_eV": 2.5, "spin_orbit_coupling_included": true, "bare_ionisation_energy_eV": 5.29, "bare_electron_affinity_eV": 2.32}, "film": {"formula": "Mn3Ga", "space_group": "I4/mmm", "lattice_lengths_A": [3.802, 3.802, 7.279], "face": "(001)", "cells_in_the_ending": 1, "outer_planes_before_relaxing": "MnGa, Mn₂ at 1.8 Å", "on_the_relaxed_bare_face": "each element's outermost atom lies at a depth of 0.0 Å for Mn and 0.1 Å for Ga", "note": "The lattice lengths are the unstrained crystal's, and the bare levels the strained film's.", "bare_work_function_eV": 4.42}, "fit": "4 cells of Mn₃Ga(001) on 2 of Er₂O₂Se(01-11), with [100] along [2-1-10], in 56.2 Å² and 134 atoms; the film is strained by −0.9% and −1.9% in the plane and +1.5% along its normal", "values": {"electron_barrier_eV": 1.11, "hole_barrier_eV": 1.86, "work_of_separation_J_per_m2": 1.25, "shortest_distance_across_A": 2.07, "interface_dipole_eV": 0.99}, "standard_errors": {}, "definitions": {"electron_barrier_eV": "The substrate's conduction edge less the Fermi level.", "hole_barrier_eV": "The Fermi level less the substrate's valence edge.", "work_of_separation_J_per_m2": "The energy to part the interface into two relaxed slabs, with the film still strained.", "shortest_distance_across_A": "The shortest distance between an atom of the substrate and one of the film.", "interface_dipole_eV": "How far joining raises the film's levels against the substrate's, from where a common vacuum level puts them."}, "search": ["the learned potential PET-MAD, with D3's dispersion, relaxed 32 placings of 2 pairs of endings, and has a work of separation of 1.47 J/m² for this one", "Er₂O₂Se ends, before relaxing and in one cell of its face, in O, Er₂Se at 0.9 Å, O at 1.7 Å, O at 2.9 Å", "Mn₃Ga ends, before relaxing and in one cell of its face, in MnGa, Mn₂ at 1.8 Å", "the potential has no spin, and was given Y in place of Er and V in place of Mn", "in the search, magnetic Mn₃Ga kept its bulk's structure throughout"], "other_endings": ["in the same DFT with Mn₃Ga ending in Mn₂, MnGa at 1.8 Å, which ranks 0.09 J/m² behind: electron barrier 1.03 eV, hole barrier 1.94 eV, dipole +0.99 eV and work of separation 1.14 J/m², with a bare work function of 4.34 eV for Mn₃Ga and Mn–O nearest across (its joined cell's furthest atom, of Se, moved 0.20 Å)"], "bonding": "shortest distance across 2.07 Å (Mn–O, the film's atom first); contacts within 1.17 times their covalent radii and 0.7 Å of both atoms' shortest: Mn–O 3.6 per nm² at 2.07 Å, Mn–Se 3.6 per nm² at 2.67–2.68 Å, Ga–Er 7.1 per nm² at 3.16–3.29 Å", "magnetism": ["bulk Mn₃Ga is ferrimagnetic, with 3.7 µB on Mn (opposed) and 2.9 µB on Mn and 2.0 µB for each formula unit, which came lowest from 10 collinear starts in VASP's r²SCAN before it was relaxed, by 82 meV for each magnetic atom; longer and non-collinear orders weren't tried, and the real crystal's may differ", "in our DFT code's spheres, which differ from VASP's, its magnetic atoms nearest the interface have 3.5 to 3.9 µB on Mn, against 3.9 µB on Mn at the bare face; inside the slab they have 2.9 to 3.6 µB on Mn", "with spins started as in the bulk, the joined cell has 40.9 µB, and its parts 40.5"], "moments_of_the_structures_atoms_bohr_magnetons": [0.0, -0.0, -0.0, 0.0, 0.0, 0.0, 0.0, 0.0, -0.0, 0.0, 0.0, 0.0, 0.0, 0.0, 0.0, 0.0, 0.0, 0.0, 0.0, 0.0, 0.0, -0.0, 0.0, 0.0, 0.0, -0.0, 0.0, 0.0, -0.0, -0.0, 0.0, 0.01, 0.0, 0.01, -0.03, 0.0, -0.0, 0.0, -0.0, 0.0, 0.0, 0.0, 0.0, -0.0, 0.0, 0.0, 0.0, 0.0, 0.0, 0.0, 0.0, 0.0, 0.0, 0.0, 0.0, 0.0, -0.0, 0.0, 0.0, 0.0, -0.0, 0.0, 0.0, -0.0, -0.0, 0.0, 0.01, 0.0, 0.01, -0.03, 3.88, 3.88, -3.5, -0.09, 2.78, 2.77, -3.58, -0.08, 2.88, 2.87, -3.51, -0.07, 2.73, 2.72, -3.93, 0.04, 3.88, 3.88, -3.5, -0.09, 2.78, 2.78, -3.58, -0.08, 2.87, 2.87, -3.52, -0.08, 2.77, 2.86, -3.49, 0.02, 3.88, 3.88, -3.5, -0.09, 2.78, 2.77, -3.58, -0.08, 2.88, 2.87, -3.51, -0.07, 2.73, 2.72, -3.93, 0.04, 3.88, 3.88, -3.5, -0.09, 2.78, 2.78, -3.58, -0.08, 2.87, 2.87, -3.52, -0.08, 2.77, 2.86, -3.49, 0.02], "structure": {"cell_A": [[3.767, 0.0, 0.0], [0.0, 14.925, 0.0], [0.0, 0.0, 48.0]], "symbols": "O Er Se Er O O Er Se Er O O Er Se Er O O Er Se Er O O Er Se Er O O Er Se Er O O Er Se Er O O Er Se Er O O Er Se Er O O Er Se Er O O Er Se Er O O Er Se Er O O Er Se Er O O Er Se Er O Mn Mn Mn Ga Mn Mn Mn Ga Mn Mn Mn Ga Mn Mn Mn Ga Mn Mn Mn Ga Mn Mn Mn Ga Mn Mn Mn Ga Mn Mn Mn Ga Mn Mn Mn Ga Mn Mn Mn Ga Mn Mn Mn Ga Mn Mn Mn Ga Mn Mn Mn Ga Mn Mn Mn Ga Mn Mn Mn Ga Mn Mn Mn Ga", "substrate_atoms": 70, "positions_from_the_learned_potential_A": [[1.88, 4.42, 6.82], [3.77, 3.43, 7.43], [1.88, 1.09, 7.3], [1.88, 6.37, 7.8], [3.77, 5.41, 8.55], [0.0, 2.88, 9.63], [1.88, 1.9, 10.38], [1.88, 7.15, 10.58], [0.0, 4.9, 10.71], [1.88, 3.9, 11.42], [1.88, 1.45, 12.68], [0.0, 0.48, 13.42], [0.0, 5.71, 13.54], [1.88, 3.47, 13.66], [0.0, 2.49, 14.4], [3.77, 0.03, 15.62], [0.0, 6.51, 16.35], [1.88, 4.28, 16.47], [3.77, 2.04, 16.6], [1.88, 1.07, 17.33], [3.77, 6.06, 18.55], [1.88, 5.09, 19.28], [0.0, 2.85, 19.41], [1.88, 0.62, 19.53], [1.88, 7.1, 20.26], [1.94, 4.64, 21.52], [0.06, 3.64, 22.24], [1.9, 1.41, 22.44], [1.94, 6.67, 22.5], [0.08, 5.69, 23.26], [0.18, 3.18, 24.47], [2.02, 2.25, 25.28], [3.56, 14.89, 25.6], [0.26, 5.19, 25.46], [2.22, 4.24, 26.25], [3.77, 11.88, 6.82], [1.88, 10.89, 7.43], [0.0, 8.55, 7.3], [3.77, 13.83, 7.8], [1.88, 12.88, 8.55], [1.88, 10.35, 9.63], [3.77, 9.36, 10.38], [0.0, 14.61, 10.58], [1.88, 12.36, 10.71], [0.0, 11.37, 11.42], [3.77, 8.92, 12.68], [1.88, 7.94, 13.42], [1.88, 13.17, 13.54], [3.77, 10.93, 13.66], [1.88, 9.96, 14.4], [1.88, 7.49, 15.62], [1.88, 13.98, 16.35], [0.0, 11.74, 16.47], [1.88, 9.51, 16.6], [0.0, 8.53, 17.33], [1.88, 13.53, 18.55], [0.0, 12.55, 19.28], [1.88, 10.32, 19.41], [3.77, 8.08, 19.53], [0.0, 14.57, 20.26], [3.71, 12.1, 21.52], [1.82, 11.11, 22.25], [3.75, 8.87, 22.44], [3.71, 14.13, 22.5], [1.81, 13.15, 23.26], [1.71, 10.64, 24.47], [3.63, 9.71, 25.28], [2.09, 7.42, 25.61], [1.62, 12.66, 25.46], [3.43, 11.7, 26.25], [2.84, 13.38, 41.18], [0.95, 0.32, 41.18], [0.95, 13.38, 39.33], [2.84, 0.32, 39.33], [0.95, 0.32, 37.48], [2.84, 13.38, 37.48], [2.84, 0.32, 35.64], [0.95, 13.38, 35.64], [2.84, 13.38, 33.79], [0.95, 0.32, 33.79], [0.95, 13.38, 31.94], [2.84, 0.32, 31.94], [0.95, 0.32, 30.09], [2.84, 13.38, 30.09], [2.84, 0.32, 28.24], [0.95, 13.38, 28.24], [2.84, 9.65, 41.18], [0.95, 11.52, 41.18], [0.95, 9.65, 39.33], [2.84, 11.52, 39.33], [0.95, 11.52, 37.48], [2.84, 9.65, 37.48], [2.84, 11.52, 35.64], [0.95, 9.65, 35.64], [2.84, 9.65, 33.79], [0.95, 11.52, 33.79], [0.95, 9.65, 31.94], [2.84, 11.52, 31.94], [0.95, 11.52, 30.09], [2.84, 9.65, 30.09], [2.84, 11.52, 28.24], [0.95, 9.65, 28.24], [2.84, 5.92, 41.18], [0.95, 7.78, 41.18], [0.95, 5.92, 39.33], [2.84, 7.78, 39.33], [0.95, 7.78, 37.48], [2.84, 5.92, 37.48], [2.84, 7.78, 35.64], [0.95, 5.92, 35.64], [2.84, 5.92, 33.79], [0.95, 7.78, 33.79], [0.95, 5.92, 31.94], [2.84, 7.78, 31.94], [0.95, 7.78, 30.09], [2.84, 5.92, 30.09], [2.84, 7.78, 28.24], [0.95, 5.92, 28.24], [2.84, 2.19, 41.18], [0.95, 4.05, 41.18], [0.95, 2.19, 39.33], [2.84, 4.05, 39.33], [0.95, 4.05, 37.48], [2.84, 2.19, 37.48], [2.84, 4.05, 35.64], [0.95, 2.19, 35.64], [2.84, 2.19, 33.79], [0.95, 4.05, 33.79], [0.95, 2.19, 31.94], [2.84, 4.05, 31.94], [0.95, 4.05, 30.09], [2.84, 2.19, 30.09], [2.84, 4.05, 28.24], [0.95, 2.19, 28.24]], "relaxed_positions_A": [[1.88, 4.42, 6.82], [3.77, 3.43, 7.43], [1.88, 1.09, 7.3], [1.88, 6.37, 7.8], [3.77, 5.41, 8.55], [0.0, 2.88, 9.63], [1.88, 1.9, 10.38], [1.88, 7.15, 10.58], [0.0, 4.9, 10.71], [1.88, 3.9, 11.42], [1.88, 1.45, 12.68], [0.0, 0.48, 13.42], [0.0, 5.71, 13.54], [1.88, 3.47, 13.66], [0.0, 2.49, 14.4], [3.77, 0.03, 15.62], [0.0, 6.51, 16.35], [1.88, 4.28, 16.47], [3.77, 2.04, 16.6], [1.88, 1.07, 17.33], [3.77, 6.06, 18.55], [1.88, 5.09, 19.28], [0.0, 2.85, 19.41], [1.88, 0.62, 19.53], [1.88, 7.1, 20.26], [1.94, 4.65, 21.48], [0.06, 3.67, 22.21], [1.89, 1.42, 22.36], [1.94, 6.66, 22.47], [0.07, 5.69, 23.18], [0.14, 3.2, 24.37], [1.98, 2.28, 25.16], [3.63, 14.93, 25.4], [0.22, 5.21, 25.36], [2.13, 4.28, 26.01], [3.77, 11.88, 6.82], [1.88, 10.89, 7.43], [0.0, 8.55, 7.3], [3.77, 13.83, 7.8], [1.88, 12.88, 8.55], [1.88, 10.35, 9.63], [3.77, 9.36, 10.38], [0.0, 14.61, 10.58], [1.88, 12.36, 10.71], [0.0, 11.37, 11.42], [3.77, 8.92, 12.68], [1.88, 7.94, 13.42], [1.88, 13.17, 13.54], [3.77, 10.93, 13.66], [1.88, 9.96, 14.4], [1.88, 7.49, 15.62], [1.88, 13.98, 16.35], [0.0, 11.74, 16.47], [1.88, 9.51, 16.6], [0.0, 8.53, 17.33], [1.88, 13.53, 18.55], [0.0, 12.55, 19.28], [1.88, 10.32, 19.41], [3.77, 8.08, 19.53], [0.0, 14.57, 20.26], [3.72, 12.11, 21.48], [1.83, 11.13, 22.21], [3.76, 8.88, 22.36], [3.71, 14.12, 22.47], [1.81, 13.16, 23.18], [1.74, 10.66, 24.37], [3.68, 9.74, 25.16], [2.02, 7.47, 25.41], [1.67, 12.68, 25.37], [3.52, 11.74, 26.01], [2.83, 13.35, 41.09], [0.95, 0.29, 41.09], [0.95, 13.35, 39.24], [2.83, 0.29, 39.24], [0.95, 0.29, 37.4], [2.83, 13.35, 37.4], [2.83, 0.29, 35.55], [0.95, 13.35, 35.55], [2.83, 13.35, 33.7], [0.95, 0.29, 33.7], [0.98, 13.35, 31.87], [2.85, 0.29, 31.85], [0.99, 0.3, 30.03], [2.91, 13.35, 30.05], [2.89, 0.26, 27.96], [1.07, 13.35, 28.39], [2.83, 9.61, 41.09], [0.95, 11.48, 41.09], [0.95, 9.61, 39.24], [2.83, 11.48, 39.24], [0.95, 11.48, 37.4], [2.83, 9.61, 37.4], [2.83, 11.48, 35.55], [0.95, 9.61, 35.55], [2.83, 9.61, 33.7], [0.95, 11.48, 33.7], [0.95, 9.61, 31.87], [2.86, 11.47, 31.85], [1.01, 11.46, 30.03], [2.84, 9.61, 30.0], [2.97, 11.51, 27.99], [0.97, 9.61, 28.27], [2.83, 5.88, 41.09], [0.95, 7.75, 41.09], [0.95, 5.88, 39.24], [2.83, 7.75, 39.24], [0.95, 7.75, 37.4], [2.83, 5.88, 37.4], [2.83, 7.75, 35.55], [0.95, 5.88, 35.55], [2.83, 5.88, 33.7], [0.95, 7.75, 33.7], [0.91, 5.88, 31.87], [2.81, 7.75, 31.85], [0.91, 7.76, 30.03], [2.75, 5.89, 30.05], [2.78, 7.72, 27.96], [0.83, 5.88, 28.39], [2.83, 2.15, 41.09], [0.95, 4.02, 41.09], [0.95, 2.15, 39.24], [2.83, 4.02, 39.24], [0.95, 4.02, 37.4], [2.83, 2.15, 37.4], [2.83, 4.02, 35.55], [0.95, 2.15, 35.55], [2.83, 2.15, 33.7], [0.95, 4.02, 33.7], [0.95, 2.15, 31.87], [2.81, 4.01, 31.85], [0.89, 3.99, 30.03], [2.82, 2.15, 30.0], [2.69, 4.05, 27.99], [0.93, 2.14, 28.27]], "largest_force_eV_per_A": 0.053}, "run_times": ["structure search with the learned potential PET-MAD and D3 (134 atoms): 206 s on 16 vCPUs (AMD EPYC).", "r²SCAN+rVV10 potentials and edges of a bulk crystal in our DFT code (5 atoms): 4 s on 16 vCPUs (AMD EPYC).", "HSE06 band edges of a bulk crystal in our DFT code (5 atoms): 28 s on 16 vCPUs (AMD EPYC).", "r²SCAN+rVV10 relaxation of a slab in our DFT code, 4 runs (64 to 134 atoms): 76 to 2,384 s each on 16 vCPUs (AMD EPYC).", "r²SCAN+rVV10 single point of a slab in our DFT code, 2 runs (134 atoms): 631 to 733 s each on 60 vCPUs (Intel Xeon).", "r²SCAN+rVV10 single point of a slab in our DFT code, 3 runs (64 to 70 atoms): 59 to 108 s each on 16 vCPUs (AMD EPYC).", "r²SCAN+rVV10 relaxation of a slab in our DFT code (134 atoms): 4,002 s on 16 vCPUs (AMD EPYC)."]}